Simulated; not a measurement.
{"capacitor": "A film of monoclinic (P2₁/c) Hf₀.₅Zr₀.₅O₂ (001), 8 cation planes thick, at the polar bulk's lattice, between Si-ended CoSi₂(001) electrodes", "model": "It's a periodic stack at 0 K, which starts as one domain with abrupt, coherent interfaces, though the search may move their outermost anions. One slab of the electrode joins the film's top to the next image's bottom, which shorts the capacitor. The cell's area is 26.4 Å², each plane has 2 of the film's cations, and the electrodes are strained onto it. The alloy is one ordered arrangement, with the same composition in every layer, so its gap can differ from a random alloy's. Below, the bulk is a crystal that is held at the film's lattice in the plane, and relaxed across it. Unless a change is named, the film starts stoichiometric, with each face ending in half of a plane of O, one for each outermost cation. Its twofold axis lies in the plane, along the polar bulk's long axis, and is listed first. Polarisation is counted from the cubic fluorite's, with every O kept between its two planes of cations.", "method": "Plane-wave PAW DFT in VASP 6.6.1 at 520 eV, with 6 irreducible k-points, Gaussian smearing of 0.15 eV and no spin. For each face the learned potential PET-MAD proposed structures, from a basin-hopping search of the registry and the outermost atoms' places, at one orientation of the electrode. Where it found several low ones, they were ranked by three DFT steps each, in a film of 6 cation planes whose middle was held as in the bulk. The whole stack's atoms and its third cell vector were then relaxed in r²SCAN+rVV10, with PET-MAD proposing the steps. Every other method is a single point on that structure. A barrier is the distance from the Fermi level to the film's band edge, extrapolated to its outermost cations along the straight line of the electrostatic potential at its middle's atoms, whose slope is the field. In a polar (001) fluorite that line is fitted with a tail from each face, which falls to 31% a plane, so its field is the one that the middle would have without the faces' distortions. r²SCAN+rVV10's edges are those of a crystal that repeats the film's middle, on a Γ-centred mesh and without spin–orbit coupling. Each other method's edges are those, moved by its difference from r²SCAN+rVV10 in the bulk. r²SCAN+rVV10, PBEsol, LDA and RPBE, whose gaps are too small, are each self-consistent in the whole stack, as is TASK, whose gap is wider. The values with HSE06's edges keep r²SCAN+rVV10's potential and Fermi level in the stack. The polarisation is the Berry phase of the crystal that repeats the middle, and the displacement field adds the electrons' response to the film's field, by PBEsol's optical permittivity. A layer's offset is null where it lacks a fifth or more of the bulk's anions. A contact is a pair within 1.2 times the sum of its covalent radii, and isn't a bond where anions lie between two metals.", "known_errors": "These ideal interfaces miss our marks against measured ones, which are rough, oxidised and full of defects. Our 52 barriers with HSE06's edges are a mean of 0.6 eV (28%) off, counting three that we couldn't calculate as wholly wrong, and their changes between electrodes 0.47 eV (94%), with 71% of signs right. In GaN the Fermi level always came out too near the valence band, by up to 1.2 eV. In our own tests, HSE06 in the whole stack differed from its edges alone by a mean of 0.15 eV, and by up to 0.7 (25%). An electrode twice as thick moved two stacks' barriers by up to 0.07 eV (3%), and Quantum ESPRESSO matched VASP's PBEsol barriers to a mean of 0.01 eV (under 1%). These energies have no measured values to be checked against. Faces of nearly the same energy can have very different barriers, and the search can miss a lower one. Between HfO₂, Hf₀.₅Zr₀.₅O₂ and ZrO₂ on one electrode, beyond the usual shift between those films, 30% of the barriers differed by over 0.25 eV (14% of their mean), and the worst by 2.5 eV, which can reverse the change on switching. So such a difference may come from the face that was found, and not from the film or electrode.", "numerical_checks": "The relaxation took 4 DFT points, and left a largest force of 0.025 eV/Å. A single point with spin ended with no moment over 0.05 µB. A finer k-mesh moves PBEsol's barriers by up to 0.004 eV (0.1% of its gap), and the voltage across the film from 0.005 to 0.003 V.", "doubts": ["The electrode is strained by up to 5.1%."], "the_film's_bulk": {"lattice": "held at the film's in the plane", "atoms_in_its_cell": 12, "that_cell's_r²SCAN+rVV10_edges_A": [5.245, 5.035, 5.249], "angles_deg": [98.6, 90.1, 90.0], "gaps_eV": {"r²SCAN+rVV10": 4.38, "PBEsol": 3.82, "LDA": 3.76, "RPBE": 3.95, "TASK": 5.17, "HSE06": 5.48}, "the_polar_phase's_r²SCAN+rVV10_polarisation_across_the_film_uC_per_cm2": 54.7, "its_PBEsol_optical_permittivity": 5.22}, "the_electrodes": {"crystal": "fluorite-type CoSi₂", "face": "Si-ended CoSi₂(001)", "r²SCAN+rVV10_bulk_a_b_c_A": [5.307, 5.307, 5.307], "principal_strains_to_fit_the_film_percent": [-1.2, -5.1], "atomic_planes": 7, "atoms_in_its_first_plane": {"Si": 4}}, "against_the_polar_film": {"about": "Both capacitors have the same atoms and the polar bulk's lattice in the plane, and each has its own lowest interfaces.", "this_film": "It stays monoclinic.", "the_polar_film": "It stays polar, with 101% of the bulk's polarisation across its middle.", "energy_over_the_polar_capacitor_meV_per_formula_unit": {"r²SCAN+rVV10": -14.0, "PBEsol": -30.0, "LDA": -19.0, "RPBE": -71.0, "the_methods_agree_in_sign": "yes", "PBEsol_on_a_finer_k-mesh": -31.0}, "the_same_for_the_bulk_crystals_in_that_plane_meV_per_formula_unit": {"r²SCAN+rVV10": -34.0, "PBEsol": -49.0, "LDA": -41.0, "RPBE": -74.0}, "what_the_two_interfaces_and_the_field_add_to_that_difference_J_per_m2": {"r²SCAN+rVV10": 0.2, "PBEsol": 0.18, "LDA": 0.21, "RPBE": 0.03}}, "the_film": {"outcome": "It stays monoclinic.", "between_the_outermost_cation_planes_A": 18.42, "barriers_at_the_bottom_and_top_eV": {"HSE06's edges on r²SCAN+rVV10's line-up": {"for_electrons": [1.15, 1.16], "for_holes": [4.31, 4.31]}, "r²SCAN+rVV10": {"for_electrons": [0.76, 0.77], "for_holes": [3.6, 3.59]}, "PBEsol": {"for_electrons": [0.56, 0.57], "for_holes": [3.24, 3.23]}, "LDA": {"for_electrons": [0.49, 0.49], "for_holes": [3.26, 3.25]}, "RPBE": {"for_electrons": [0.66, 0.67], "for_holes": [3.28, 3.27]}, "TASK": {"for_electrons": [1.13, 1.14], "for_holes": [4.02, 4.02]}, "PBEsol_on_a_finer_k-mesh": {"for_electrons": [0.57, 0.57], "for_holes": [3.23, 3.23]}}, "upward_field_in_the_film_MV_per_cm": {"r²SCAN+rVV10": 0.0, "PBEsol": 0.0, "LDA": 0.0, "RPBE": 0.0, "TASK": 0.0}, "r²SCAN+rVV10_in_the_middle": {"upward_polarisation_of_its_structure_at_no_field_uC_per_cm2": 0.0, "upward_displacement_field_uC_per_cm2": 0.0, "strain_across_the_film_percent": 1.2}, "r²SCAN+rVV10_cation_planes_from_the_bottom": {"height_A": [0.0, 2.63, 5.27, 7.9, 10.52, 13.16, 15.79, 18.42], "cations'_offset_above_their_layer's_anions_A": [null, 0.0, -0.01, 0.0, 0.0, 0.01, 0.0, null], "that_offset_in_the_bulk_A": [0.0, 0.0, 0.0, 0.0, 0.0, 0.0, 0.0, 0.0], "states_at_the_Fermi_level_per_eV_and_cation": [0.066, 0.0037, 0.00034, 1.7e-05, 1.6e-05, 0.00033, 0.0036, 0.065], "cations'_mean_Bader_charge_e": [2.47, 2.66, 2.66, 2.66, 2.66, 2.66, 2.66, 2.47]}, "r²SCAN+rVV10_interfaces": {"bottom": {"outermost_cations_to_the_electrode's_first_plane_A": 2.59, "that_plane's_buckling_A": 0.17, "outermost_non-metals'_heights_beyond_those_cations_A": {"O": [0.82, 0.99]}, "contacts_from_the_film_to_the_electrode": [{"pair": "O–Si", "per_nm2": 7.6, "shortest_and_mean_A": [1.71, 1.73]}, {"pair": "Hf–Si", "per_nm2": 15.1, "shortest_and_mean_A": [2.98, 3.09]}, {"pair": "Zr–Si", "per_nm2": 15.1, "shortest_and_mean_A": [3.05, 3.25]}], "Bader_charge_of_the_electrode's_nearer_half_e_per_nm2": 2.66, "outermost_non-metals'_mean_Bader_charges_e": {"O": -1.49}, "search": "Of 192 structures relaxed on PET-MAD, no other was distinct and low enough to try in DFT."}, "top": {"outermost_cations_to_the_electrode's_first_plane_A": 2.59, "that_plane's_buckling_A": 0.17, "outermost_non-metals'_heights_beyond_those_cations_A": {"O": [0.82, 0.99]}, "contacts_from_the_film_to_the_electrode": [{"pair": "O–Si", "per_nm2": 7.6, "shortest_and_mean_A": [1.71, 1.73]}, {"pair": "Hf–Si", "per_nm2": 15.1, "shortest_and_mean_A": [2.99, 3.09]}, {"pair": "Zr–Si", "per_nm2": 11.4, "shortest_and_mean_A": [3.05, 3.19]}], "Bader_charge_of_the_electrode's_nearer_half_e_per_nm2": 2.64, "outermost_non-metals'_mean_Bader_charges_e": {"O": -1.49}, "search": "PET-MAD relaxed 192 structures, and DFT tried 2. In J/m² over the chosen one they had 0.00, 0.28 in r²SCAN+rVV10, roughly, and 0.00, 0.28 on PET-MAD."}}, "r²SCAN+rVV10_structure": {"formula": "O32Zr8Hf8Si16Co6", "cell_A": [[0.002, 5.035, 0.0], [-5.245, 0.0, 0.0], [2.472, 2.205, 31.775]], "atoms_x_y_z_A": "Si -3.88 1.34 -5.32; Si -1.26 3.85 -5.32; Si -1.27 1.33 -5.31; Si -3.89 3.85 -5.27; Co -2.54 0.08 -3.88; Co -5.23 2.59 -3.86; Si -4.00 1.22 -2.68; Si -3.92 3.86 -2.64; Si -1.48 3.64 -2.53; Si -1.25 1.26 -2.51; O -3.84 1.46 -0.99; O -1.15 3.79 -0.82; Hf -5.08 0.15 -0.11; Zr -2.44 2.46 0.11; O -3.71 3.96 0.66; O -1.33 0.94 1.10; O -4.01 1.33 1.52; O -1.55 3.32 1.93; Zr -2.85 4.87 2.44; Hf -0.22 2.06 2.82; O -4.26 3.66 3.25; O -1.33 0.52 3.79; O -3.91 0.98 4.10; O -0.96 2.85 4.68; Hf -5.03 4.50 5.07; Zr -2.41 1.65 5.46; O -3.57 3.31 5.82; O -1.29 0.10 6.44; O -4.02 0.59 6.71; O -1.74 2.39 7.37; Zr -2.88 4.08 7.70; Hf -0.25 1.22 8.10; O -4.39 2.91 8.43; O -1.37 4.72 9.09; O -3.94 0.18 9.34; O -0.93 1.99 9.99; Hf -5.06 3.68 10.32; Zr -2.43 0.83 10.72; O -3.57 2.51 11.05; O -1.30 4.31 11.71; O -4.02 4.81 11.98; O -1.74 1.59 12.60; Zr -2.90 3.25 12.96; Hf -0.28 0.40 13.36; O -4.35 2.05 13.74; O -1.40 3.92 14.32; O -3.98 4.38 14.64; O -1.05 1.24 15.17; Hf -5.09 2.84 15.60; Zr -2.45 0.03 15.98; O -3.76 1.58 16.49; O -1.30 3.57 16.91; O -3.98 3.95 17.32; O -1.60 0.93 17.76; Zr -2.87 2.43 18.31; Hf -0.23 4.75 18.54; O -4.15 1.09 19.25; O -1.46 3.43 19.41; Si -4.05 3.62 20.93; Si -3.81 1.23 20.96; Si -1.38 1.01 21.06; Si -1.30 3.65 21.10; Co -0.07 2.29 22.28; Co -2.76 4.79 22.30; Si -1.41 1.03 23.70; Si -4.04 3.54 23.73; Si -1.41 3.54 23.75; Si -4.04 1.02 23.75; Co -0.12 4.81 25.10; Co -2.71 2.28 25.10"}}, "run_times": ["r²SCAN+rVV10 relaxation of the film's bulk crystal in VASP, 2 runs (12 atoms): 974 to 2,274 s each on 32 vCPUs (AMD EPYC).", "r²SCAN+rVV10, PBEsol, LDA, RPBE, TASK band edges of the film's bulk crystal in VASP, 2 runs (12 atoms): 110 to 133 s each on 32 vCPUs (AMD EPYC).", "HSE06 band edges of the film's bulk crystal in VASP, 2 runs (12 atoms): 2,856 to 3,068 s each on 32 vCPUs (AMD EPYC).", "r²SCAN+rVV10 Berry phases and PBEsol optical permittivity of the film's bulk crystal in VASP (12 atoms): 1,084 s on 32 vCPUs (AMD EPYC).", "r²SCAN+rVV10 relaxation of an electrode's bulk crystal in VASP (12 atoms): 708 s on 16 vCPUs (AMD EPYC).", "search for an interface's structure with the learned potential PET-MAD, 4 runs (46 atoms): 248 to 328 s each on 32 vCPUs (AMD EPYC, Intel Xeon).", "first relaxation of a capacitor with the learned potential PET-MAD, 7 runs (58 to 70 atoms): 12 to 22 s each on 8 vCPUs (AMD EPYC, Intel Xeon).", "r²SCAN+rVV10 relaxation of a capacitor in VASP, with steps from PET-MAD, 7 runs (58 to 70 atoms): 584 to 1,420 s each on 32 vCPUs (AMD EPYC, Intel Xeon).", "r²SCAN+rVV10 single point of a capacitor in VASP, with Bader charges by critic2, 2 runs (70 atoms): 446 to 522 s each on 32 vCPUs (AMD EPYC).", "PBEsol, LDA, RPBE single points of a capacitor in VASP, 2 runs (70 atoms): 419 to 490 s each on 32 vCPUs (AMD EPYC).", "PBEsol single point of a capacitor in VASP, 2 runs (70 atoms): 251 to 296 s each on 32 vCPUs (AMD EPYC).", "r²SCAN+rVV10 single point of a capacitor with spin in VASP, 2 runs (70 atoms): 1,090 to 1,248 s each on 32 vCPUs (AMD EPYC, Intel Xeon).", "TASK single point of a capacitor in VASP, 2 runs (70 atoms): 278 to 310 s each on 32 vCPUs (AMD EPYC).", "r²SCAN+rVV10 band edges and Berry phase of a crystal that repeats the film's middle in VASP, 2 runs (12 atoms): 84 to 87 s each on 32 vCPUs (AMD EPYC, Intel Xeon)."]}